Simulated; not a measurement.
{"material": "amorphous Si₅₉Al₄₁ oxynitride with 40% N", "family": "silicate, aluminate and oxynitride glasses", "design": {"Al": 41, "Mg": 0, "Sr": 0, "La": 0, "Y": 0, "Sc": 0, "Ta": 0, "Ti": 0, "nitrogen": 40}, "nominal_atomic_percent": {"Si": 23.64, "Al": 16.43, "O": 35.96, "N": 23.97}, "method": "One small cell of this glass, which a learned potential quenched from the melt. r²SCAN in the DFT code relaxed the atoms without spin, in a cell whose volume the potential had set, and HSE06 was run on the result. A gap lies between a cell's highest filled and lowest empty levels at Γ, so tail and defect states count. The formation energy is from the elements' crystals and O₂ and N₂ molecules, with no correction. The quench is many orders of magnitude faster than any real melt's, and the glass has no hydrogen or pores, so a deposited film may be denser or lighter. This composition may crystallise, unmix or lose nitrogen when it is really melted.", "check_against_measurements": "None of these values has been checked against measurements.", "atoms_in_the_cell": {"Al": 13, "N": 19, "O": 29, "Si": 19}, "shows_crystalline_order": false, "formation_energy_ev_per_atom": -2.193, "r2scan_gap_ev": 3.373, "hse06_gap_ev": 4.318, "relaxation": {"converged": true, "steps": 9, "energy_change_ev": -0.111, "largest_force_left_ev_per_angstrom": 0.044}, "structure_from_the_learned_potential": {"cubic_cell_side_angstrom": 9.88, "positions_angstrom": {"Al": [[3.556, 9.351, 3.39], [5.324, 3.603, 0.576], [4.141, 3.34, 3.192], [5.679, 8.476, 9.837], [0.808, 6.137, 1.78], [0.345, 6.756, 4.325], [0.163, 2.76, 9.831], [8.185, 7.103, 6.581], [7.168, 5.593, 4.074], [6.041, 0.979, 2.633], [8.72, 8.809, 8.831], [1.428, 7.261, 7.315], [6.584, 4.823, 8.063]], "N": [[7.387, 8.725, 5.88], [1.032, 5.511, 6.632], [9.573, 2.86, 3.864], [4.503, 2.243, 9.567], [4.713, 2.397, 4.704], [8.767, 2.889, 1.212], [3.663, 1.381, 6.981], [0.477, 0.739, 2.336], [5.743, 3.316, 7.306], [3.651, 5.837, 5.744], [7.089, 3.975, 4.936], [3.306, 0.434, 1.775], [0.326, 7.674, 2.725], [2.185, 3.318, 5.273], [3.096, 6.842, 8.233], [2.533, 0.412, 4.684], [4.347, 9.469, 8.951], [2.352, 2.915, 2.671], [4.559, 8.443, 6.35]], "O": [[5.787, 6.28, 7.494], [7.219, 8.097, 9.227], [8.475, 0.418, 7.908], [3.446, 7.615, 3.564], [1.018, 5.244, 3.492], [5.385, 9.553, 3.892], [0.155, 3.979, 8.722], [6.926, 4.345, 9.821], [7.503, 1.65, 5.66], [7.722, 1.039, 2.978], [8.562, 6.418, 4.909], [2.062, 9.175, 7.172], [4.325, 4.888, 0.042], [5.441, 2.678, 2.131], [8.199, 5.436, 7.436], [3.123, 3.877, 7.659], [9.351, 5.477, 0.904], [7.308, 5.127, 2.418], [2.196, 6.252, 0.833], [1.174, 7.856, 5.426], [4.678, 7.288, 0.684], [9.315, 3.298, 6.448], [4.393, 5.06, 3.255], [9.806, 8.935, 0.29], [5.828, 6.921, 4.481], [9.783, 0.283, 5.657], [9.536, 7.734, 7.618], [1.574, 1.877, 0.22], [5.767, 0.103, 1.1]], "Si": [[1.382, 9.482, 5.628], [4.31, 6.81, 7.043], [8.267, 0.258, 6.322], [8.112, 4.506, 1.176], [0.208, 9.027, 1.839], [9.663, 4.602, 7.325], [2.507, 4.643, 6.354], [5.993, 2.928, 5.68], [3.558, 6.325, 9.865], [4.174, 6.336, 4.181], [5.839, 8.547, 5.192], [3.728, 9.594, 7.409], [8.47, 3.008, 5.13], [4.236, 2.696, 7.958], [1.283, 3.582, 3.82], [3.208, 1.856, 5.389], [1.978, 1.514, 1.761], [4.324, 0.692, 0.354], [9.031, 1.868, 2.555]]}}, "structure_relaxed_by_dft": {"cubic_cell_side_angstrom": 9.88, "positions_angstrom": {"Al": [[3.559, 9.345, 3.391], [5.33, 3.594, 0.564], [4.106, 3.343, 3.177], [5.691, 8.474, 9.794], [0.826, 6.14, 1.75], [0.33, 6.747, 4.337], [0.206, 2.729, 9.818], [8.135, 7.107, 6.649], [7.18, 5.598, 4.079], [6.037, 0.979, 2.614], [8.738, 8.818, 8.843], [1.436, 7.257, 7.314], [6.556, 4.848, 8.102]], "N": [[7.369, 8.728, 5.917], [1.021, 5.513, 6.654], [9.543, 2.864, 3.878], [4.494, 2.238, 9.572], [4.664, 2.425, 4.704], [8.834, 2.904, 1.217], [3.651, 1.388, 6.984], [0.475, 0.742, 2.35], [5.684, 3.366, 7.312], [3.656, 5.814, 5.738], [7.065, 3.978, 4.941], [3.324, 0.442, 1.789], [0.337, 7.663, 2.724], [2.167, 3.336, 5.273], [3.11, 6.83, 8.226], [2.542, 0.397, 4.694], [4.339, 9.46, 8.943], [2.316, 2.922, 2.665], [4.554, 8.445, 6.339]], "O": [[5.809, 6.303, 7.449], [7.227, 8.096, 9.161], [8.512, 0.421, 7.913], [3.454, 7.613, 3.561], [0.993, 5.242, 3.488], [5.388, 9.571, 3.895], [0.172, 3.959, 8.72], [6.95, 4.336, 9.838], [7.562, 1.61, 5.647], [7.719, 1.038, 2.936], [8.547, 6.428, 4.95], [2.05, 9.179, 7.189], [4.405, 4.902, 9.82], [5.426, 2.689, 2.136], [8.191, 5.435, 7.476], [3.077, 3.866, 7.674], [9.355, 5.529, 0.864], [7.371, 5.112, 2.442], [2.25, 6.205, 0.849], [1.213, 7.827, 5.423], [4.702, 7.292, 0.664], [9.298, 3.318, 6.441], [4.378, 5.057, 3.235], [9.787, 8.94, 0.326], [5.826, 6.918, 4.477], [9.799, 0.235, 5.648], [9.545, 7.732, 7.631], [1.601, 1.818, 0.209], [5.773, 0.113, 1.069]], "Si": [[1.396, 9.452, 5.638], [4.311, 6.817, 7.023], [8.289, 0.249, 6.329], [8.154, 4.518, 1.165], [0.2, 9.033, 1.865], [9.651, 4.602, 7.34], [2.491, 4.644, 6.37], [5.889, 3.044, 5.684], [3.595, 6.325, 9.855], [4.174, 6.327, 4.176], [5.844, 8.554, 5.19], [3.722, 9.596, 7.41], [8.433, 2.979, 5.148], [4.196, 2.701, 7.978], [1.252, 3.584, 3.83], [3.172, 1.858, 5.399], [1.978, 1.5, 1.769], [4.325, 0.681, 0.342], [9.04, 1.872, 2.559]]}}, "run_times": ["a learned potential's quench at 7 K/ps in LAMMPS, 4 melts to a run, 4 runs (397 to 402 atoms): 5,567 to 5,626 s each on 4 vCPUs (AMD EPYC).", "a learned potential's quench of 6 small cells in LAMMPS (80 atoms): 333 s on 4 vCPUs (AMD EPYC).", "r²SCAN relaxation, 6 runs (80 to 82 atoms): 13 to 34 s each on 16 vCPUs (AMD EPYC).", "r²SCAN single point, 6 runs (80 to 82 atoms): 6 to 8 s each on 16 vCPUs (AMD EPYC).", "HSE06 single point, 6 runs (80 to 82 atoms): 11 to 17 s each on 16 vCPUs (AMD EPYC)."]}